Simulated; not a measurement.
{"series": "OH replaced by Cl, on hydroxylated monoclinic HfO₂(001), with 7.6 bridging OH per nm²", "what_changes": "the coverage", "about": "These values are gathered from the members' own records, and the series may have further members that aren't given here. A pair of members is compared in the methods that have both. The methods disagree on it if two put it in opposite orders, each by more than any stated margin, and it's otherwise too close to tell if one is within that margin. Signs are counted likewise. A percentage is null where the mean size is within the margin. Agreement between methods doesn't show that they're right.", "quantities": [{"quantity": "the mean energy of OH(surface) + HCl(g) → Cl(surface) + H₂O(g), in eV", "methods_and_checks": ["r²SCAN+rVV10, on the lowest structures that a search on learned potentials and DFT's relaxations found. A mean or a change counts from the starting surface. RPBE, rev-vdW-DF2 and HSE06 are single points on the r²SCAN+rVV10 structures and lattice, and of those only rev-vdW-DF2 has dispersion. The cell keeps the untreated lattice, so a modified layer can be strained. Energies have no zero-point, thermal or spin–orbit terms, and none is a barrier. These values haven't been checked against measurements."], "members": [{"member": "0.9 per nm², or 1/4 for each (1×1) cell of the unreconstructed face", "note": "The added atoms lie on the surface, and break none of its back bonds.", "r²SCAN+rVV10": 0.08, "RPBE": 0.12, "rev-vdW-DF2": 0.08, "HSE06": 0.08}, {"member": "1.9 per nm², or 1/2 for each (1×1) cell of the unreconstructed face", "note": "The added atoms lie on the surface, and break none of its back bonds.", "r²SCAN+rVV10": 0.01, "RPBE": -0.18, "rev-vdW-DF2": -0.02, "HSE06": -0.09}, {"member": "3.8 per nm², or 1 for each (1×1) cell of the unreconstructed face", "note": "The added atoms lie on the surface, and break none of its back bonds.", "r²SCAN+rVV10": 0.02, "RPBE": -0.06, "rev-vdW-DF2": 0.01, "HSE06": -0.02}, {"member": "5.7 per nm², or 3/2 for each (1×1) cell of the unreconstructed face", "note": "The added atoms lie on the surface, and break none of its back bonds.", "r²SCAN+rVV10": 0.08, "RPBE": 0.06, "rev-vdW-DF2": 0.07, "HSE06": 0.07}, {"member": "7.6 per nm², or 2 for each (1×1) cell of the unreconstructed face", "note": "The added atoms lie on the surface, and break none of its back bonds. New bonds among the surface's own atoms: 2 Hf–O.", "r²SCAN+rVV10": 0.14, "RPBE": 0.29, "rev-vdW-DF2": 0.15, "HSE06": 0.2}], "agreement": {"margin": 0.03, "all methods": {"on_each_member's_sign": {"agree": 3, "disagree": 0, "too_close_to_tell": 2}, "on_each_pair's_order": {"agree": 8, "disagree": 0, "too_close_to_tell": 2}}, "RPBE against r²SCAN+rVV10": {"on_each_member's_sign": {"agree": 3, "disagree": 0, "too_close_to_tell": 2}, "on_each_pair's_order": {"agree": 8, "disagree": 0, "too_close_to_tell": 2}, "mean_difference": -0.02, "mean_absolute_difference_as_percent_of_the_mean_size": 145.5, "mean_absolute_difference_in_changes_between_members_as_percent_of_their_mean_size": 250.0}, "rev-vdW-DF2 against r²SCAN+rVV10": {"on_each_member's_sign": {"agree": 3, "disagree": 0, "too_close_to_tell": 2}, "on_each_pair's_order": {"agree": 8, "disagree": 0, "too_close_to_tell": 2}, "mean_difference": -0.008, "mean_absolute_difference_as_percent_of_the_mean_size": 18.2, "mean_absolute_difference_in_changes_between_members_as_percent_of_their_mean_size": 28.1}, "HSE06 against r²SCAN+rVV10": {"on_each_member's_sign": {"agree": 3, "disagree": 0, "too_close_to_tell": 2}, "on_each_pair's_order": {"agree": 8, "disagree": 0, "too_close_to_tell": 2}, "mean_difference": -0.018, "mean_absolute_difference_as_percent_of_the_mean_size": 63.6, "mean_absolute_difference_in_changes_between_members_as_percent_of_their_mean_size": 112.5}}}, {"quantity": "the rise of the vacuum level over the slab's inside, in eV", "methods_and_checks": ["r²SCAN+rVV10, on the lowest structures that a search on learned potentials and DFT's relaxations found. A mean or a change counts from the starting surface. RPBE, rev-vdW-DF2 and HSE06 are single points on the r²SCAN+rVV10 structures and lattice, and of those only rev-vdW-DF2 has dispersion. The cell keeps the untreated lattice, so a modified layer can be strained. Energies have no zero-point, thermal or spin–orbit terms, and none is a barrier. These values haven't been checked against measurements."], "members": [{"member": "0.9 per nm², or 1/4 for each (1×1) cell of the unreconstructed face", "r²SCAN+rVV10": 0.34, "RPBE": 0.34, "rev-vdW-DF2": 0.32, "HSE06": 0.34}, {"member": "1.9 per nm², or 1/2 for each (1×1) cell of the unreconstructed face", "r²SCAN+rVV10": 0.24, "RPBE": 0.27, "rev-vdW-DF2": 0.22, "HSE06": 0.24}, {"member": "3.8 per nm², or 1 for each (1×1) cell of the unreconstructed face", "r²SCAN+rVV10": 0.85, "RPBE": 0.88, "rev-vdW-DF2": 0.8, "HSE06": 0.85}, {"member": "5.7 per nm², or 3/2 for each (1×1) cell of the unreconstructed face", "r²SCAN+rVV10": 1.44, "RPBE": 1.45, "rev-vdW-DF2": 1.35, "HSE06": 1.45}, {"member": "7.6 per nm², or 2 for each (1×1) cell of the unreconstructed face", "r²SCAN+rVV10": 0.9, "RPBE": 0.92, "rev-vdW-DF2": 0.85, "HSE06": 0.86}], "agreement": {"margin": 0.03, "all methods": {"on_each_member's_sign": {"agree": 5, "disagree": 0}, "on_each_pair's_order": {"agree": 9, "disagree": 0, "too_close_to_tell": 1}}, "RPBE against r²SCAN+rVV10": {"on_each_member's_sign": {"agree": 5, "disagree": 0}, "on_each_pair's_order": {"agree": 10, "disagree": 0}, "mean_difference": 0.018, "mean_absolute_difference_as_percent_of_the_mean_size": 2.4, "mean_absolute_difference_in_changes_between_members_as_percent_of_their_mean_size": 2.7}, "rev-vdW-DF2 against r²SCAN+rVV10": {"on_each_member's_sign": {"agree": 5, "disagree": 0}, "on_each_pair's_order": {"agree": 10, "disagree": 0}, "mean_difference": -0.046, "mean_absolute_difference_as_percent_of_the_mean_size": 6.1, "mean_absolute_difference_in_changes_between_members_as_percent_of_their_mean_size": 5.7}, "HSE06 against r²SCAN+rVV10": {"on_each_member's_sign": {"agree": 5, "disagree": 0}, "on_each_pair's_order": {"agree": 9, "disagree": 0, "too_close_to_tell": 1}, "mean_difference": -0.006, "mean_absolute_difference_as_percent_of_the_mean_size": 1.3, "mean_absolute_difference_in_changes_between_members_as_percent_of_their_mean_size": 3.4}}}, {"quantity": "the energy to take off HfCl₄(g), in eV", "methods_and_checks": ["r²SCAN+rVV10. Each value is one local removal from the lowest structure that a search found, with ligands from within 5 Å. What stays behind was only relaxed, so a value is an upper bound, and can jump by several eV between members with the atom that was within reach and how well its hole heals. All the methods share those structures, so their agreement doesn't make such a jump a trend in etching. None has been checked against a measurement. RPBE, rev-vdW-DF2 and HSE06 are single points on the r²SCAN+rVV10 structures and lattice, and of those only rev-vdW-DF2 has dispersion. The cell keeps the untreated lattice, so a modified layer can be strained. Energies have no zero-point, thermal or spin–orbit terms, and none is a barrier."], "members": [{"member": "5.7 per nm², or 3/2 for each (1×1) cell of the unreconstructed face", "note": "Bonds cut: 6 Hf–Cl and 4 Hf–O. It had 2 of its 4 ligands, but by the net change it left 1 of those behind, and took 3 from other atoms.", "r²SCAN+rVV10": 4.17, "RPBE": 0.76, "rev-vdW-DF2": 3.42, "HSE06": 2.56}, {"member": "7.6 per nm², or 2 for each (1×1) cell of the unreconstructed face", "note": "Bonds cut: 6 Hf–Cl and 4 Hf–O. It had 2 of its 4 ligands, and took 2 from other atoms.", "r²SCAN+rVV10": 3.23, "RPBE": -1.36, "rev-vdW-DF2": 2.39, "HSE06": 1.16}], "agreement": {"margin": 0.03, "all methods": {"on_each_member's_sign": {"agree": 1, "disagree": 1}, "on_each_pair's_order": {"agree": 1, "disagree": 0}}, "RPBE against r²SCAN+rVV10": {"on_each_member's_sign": {"agree": 1, "disagree": 1}, "on_each_pair's_order": {"agree": 1, "disagree": 0}, "mean_difference": -4.0, "mean_absolute_difference_as_percent_of_the_mean_size": 108.1, "mean_absolute_difference_in_changes_between_members_as_percent_of_their_mean_size": 125.5}, "rev-vdW-DF2 against r²SCAN+rVV10": {"on_each_member's_sign": {"agree": 2, "disagree": 0}, "on_each_pair's_order": {"agree": 1, "disagree": 0}, "mean_difference": -0.795, "mean_absolute_difference_as_percent_of_the_mean_size": 21.5, "mean_absolute_difference_in_changes_between_members_as_percent_of_their_mean_size": 9.6}, "HSE06 against r²SCAN+rVV10": {"on_each_member's_sign": {"agree": 2, "disagree": 0}, "on_each_pair's_order": {"agree": 1, "disagree": 0}, "mean_difference": -1.84, "mean_absolute_difference_as_percent_of_the_mean_size": 49.7, "mean_absolute_difference_in_changes_between_members_as_percent_of_their_mean_size": 48.9}}}]}